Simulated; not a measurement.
{"formula": "AcIF2", "space_group": "P-3m1", "property": "orbital make-up of the electronic states", "method": {"name": "r²SCAN+rVV10, with Löwdin's projections of the states", "program": "our DFT code", "known_error": "In our tests on 61 crystals, our DFT code and VASP agreed within 0.05 eV on a centre and 1 point on a share nine times in ten, but another choice of orbitals often changes a share by 10 to 60% of itself, and typically moves a centre by 0.1 eV, or by 0.3 for an early metal's d and 0.7 for a metal's p."}, "notes": ["Our DFT code projects the states on free atoms' orbitals, made orthogonal by Löwdin's method, and our own script averages over energy, so counts and shares are approximate.", "A shell's centre is the mean energy of the middle 80% of its filled states, over all its element's atoms, and its marks are the means around their 10% and 90% points. Its count includes its share of the bonds, so a formally empty shell has one too.", "What a shell has below the lowest energy that is counted, as in the 2s bands of N, O and F, is left out, so its count can be short.", "Energies are from the valence-band top, and states are counted down to −12 eV. A shell may have gaps between its marks, so its centre is a mean and needn't be a level. Weight in a distant band can pull a mark far out, and the centre too.", "The shares of the highest filled and the lowest empty state are means over any states that are degenerate with them. Those within 0.3 eV can differ, since a flatter band nearby can outweigh that state.", "The rest of the states lies in shells that aren't named, such as most elements' outer s, or in no orbital, as between the atoms. Most metals' empty p shells aren't projected on, so their neighbours' counts and shares take in part of that weight.", "The d shell of Ac is wide enough to take in part of the neighbours' states, so its weight in the filled states can be too high.", "The f shell of Ac is empty in the free atom, so its count is mixed in from other states, and its weight in the filled states depends much on the projection.", "r²SCAN puts the empty f levels of Ac too low, so their share of the lowest empty states can be too high.", "These states are calculated without spin–orbit coupling, which would split I 5p.", "The remaining notes are on the crystal's structure and ground state.", "The gap of a halide in r²SCAN+rVV10 is typically 25 to 35% too narrow, by our tests.", "With spin–orbit coupling a gap in r²SCAN+rVV10 is usually too narrow, so it needn't be nearer the real one than the gap without."], "structure": {"cell": {"a": 4.344, "c": 11.736}, "sites": [["Ac", "2d", "1/3", "2/3", 0.1545], ["I", "2d", "1/3", "2/3", 0.6469], ["F", "2c", 0, 0, 0.1358], ["F", "2d", "1/3", "2/3", 0.941]], "relaxed_in": "r²SCAN+rVV10", "starting_structure": "a guess, made by putting other elements into another crystal's structure, and relaxing or resizing it with learned potentials"}, "values": {"filled_shells": {"Ac 6d": {"electrons_per_atom": 1.1, "centre_eV": -4.07, "lower_mark_eV": -8.5, "upper_mark_eV": -0.6}, "Ac 5f": {"electrons_per_atom": 0.4, "centre_eV": -3.91, "lower_mark_eV": -7.8, "upper_mark_eV": -0.6}, "I 5p": {"electrons_per_atom": 5.2, "centre_eV": -0.98, "lower_mark_eV": -1.8, "upper_mark_eV": -0.4}, "F 2p": {"electrons_per_atom": 5.4, "centre_eV": -4.89, "lower_mark_eV": -5.9, "upper_mark_eV": -4.1}}, "shares_within_0.3_eV_of_the_valence_band_top_percent": {"I 5p": 88, "Ac 6d": 6, "Ac 5f": 3, "F 2p": 2, "the rest": 1}, "shares_within_0.3_eV_of_the_conduction_band_bottom_percent": {"Ac 6d": 64, "Ac 5f": 14, "F 2p": 3, "I 5p": 2, "the rest": 18}, "shares_of_the_highest_filled_state_percent": {"I 5p": 89, "Ac 6d": 5, "Ac 5f": 3, "F 2p": 2, "the rest": 1}, "shares_of_the_lowest_empty_state_percent": {"Ac 6d": 64, "Ac 5f": 13, "F 2p": 4, "I 5p": 1, "the rest": 19}}, "ground_state": {"method": "r²SCAN+rVV10", "program": "our DFT code", "energy_above_hull_meV_per_atom": 0, "magnetic_order": "none"}, "run_times": {"this_property": ["Our DFT code, r²SCAN+rVV10 single point with density of states (8 atoms, 147 k-points, 1,125-point k-mesh for the density of states): 12 s on 16 vCPUs (AMD EPYC)."]}}